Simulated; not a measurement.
{"series": "Adsorption of SiH2Cl2 on monoclinic ZrO₂(-111)", "what_changes": "how the surface is ended", "about": "These values are gathered from the members' own records, and the series may have further members that aren't given here. A pair of members is compared in the methods that have both. The methods disagree on it if two put it in opposite orders, each by more than any stated margin, and it's otherwise too close to tell if one is within that margin. Signs are counted likewise. A percentage is null where the mean size is within the margin. Agreement between methods doesn't show that they're right.", "quantities": [{"quantity": "adsorption energy, in eV", "methods_and_checks": ["Plane-wave PAW DFT, with one adsorbate in a periodic slab's cell. A learned potential proposed the poses, r²SCAN+rVV10 relaxed the best, and the other functionals took its lowest structure, which they relaxed again on metals and left as it was elsewhere, so another form may be lower in them. Each value is for the lowest structure found in which the adsorbate stays whole, counted from the clean slab and the free adsorbate, and is negative for binding. A member that reacted in every start, or in effect in its lowest structure, is missing. Reactions weren't searched for and no barrier was calculated, so a member with no remark on a lower product may be only metastable too. Members can also differ in their cell, as each one's coverage shows, and unlike surfaces in their slab's thickness and in how fully they're ended."], "members": [{"member": "bare monoclinic ZrO₂(-111)", "note": "0.8 per nm²; Si bonded to the surface's O at 1.64 Å; the search also met a lower product of a reaction, at -2.72 eV in r²SCAN+rVV10; its class is unchecked against measurements", "r²SCAN+rVV10": -1.53, "rev-vdW-DF2": -1.21, "RPBE-D3": -1.02, "HSE06-D3": -1.76, "ωB97M-V": -1.6}, {"member": "fluorinated monoclinic ZrO₂(-111), with 18.0 F per nm²", "note": "0.8 per nm²; no bond to the surface; counted from a metastable form of the clean slab; its class is unchecked against measurements", "r²SCAN+rVV10": -0.45, "rev-vdW-DF2": -0.36, "RPBE-D3": -0.34, "HSE06-D3": -0.55, "ωB97M-V": -0.49}, {"member": "hydroxylated monoclinic ZrO₂(-111), with 4.5 bridging OH per nm²", "note": "0.8 per nm²; Si bonded to the surface's O at 1.79 Å, hydrogen-bonded, with 1 Zr–O bond of the slab opened; the search also met a lower product of a reaction, at -1.94 eV in r²SCAN+rVV10; its class is unchecked against measurements", "r²SCAN+rVV10": -1.85, "rev-vdW-DF2": -1.5, "RPBE-D3": -1.36, "HSE06-D3": -2.18, "ωB97M-V": -1.9}, {"member": "hydroxylated monoclinic ZrO₂(-111), with 2.3 terminal OH, 2.3 bridging OH and 2.3 H₂O per nm²", "note": "0.8 per nm²; Si bonded to the surface's O at 1.69 Å, hydrogen-bonded, with 1 Si–Cl bond much stretched, with 1 Zr–O bond of the slab opened; the search also met a lower product of a reaction, at -1.96 eV in r²SCAN+rVV10; its class is unchecked against measurements; its own record has a doubt", "r²SCAN+rVV10": -1.4, "rev-vdW-DF2": -1.13, "RPBE-D3": -1.04, "HSE06-D3": -1.55, "ωB97M-V": -1.45}], "agreement": {"margin": 0.05, "all methods": {"on_each_member's_sign": {"agree": 4, "disagree": 0}, "on_each_pair's_order": {"agree": 5, "disagree": 0, "too_close_to_tell": 1}}, "rev-vdW-DF2 against r²SCAN+rVV10": {"on_each_member's_sign": {"agree": 4, "disagree": 0}, "on_each_pair's_order": {"agree": 6, "disagree": 0}, "mean_difference": 0.258, "mean_absolute_difference_as_percent_of_the_mean_size": 19.7, "mean_absolute_difference_in_changes_between_members_as_percent_of_their_mean_size": 19.2}, "RPBE-D3 against r²SCAN+rVV10": {"on_each_member's_sign": {"agree": 4, "disagree": 0}, "on_each_pair's_order": {"agree": 5, "disagree": 0, "too_close_to_tell": 1}, "mean_difference": 0.367, "mean_absolute_difference_as_percent_of_the_mean_size": 28.1, "mean_absolute_difference_in_changes_between_members_as_percent_of_their_mean_size": 30.7}, "HSE06-D3 against r²SCAN+rVV10": {"on_each_member's_sign": {"agree": 4, "disagree": 0}, "on_each_pair's_order": {"agree": 6, "disagree": 0}, "mean_difference": -0.203, "mean_absolute_difference_as_percent_of_the_mean_size": 15.5, "mean_absolute_difference_in_changes_between_members_as_percent_of_their_mean_size": 17.8}, "ωB97M-V against r²SCAN+rVV10": {"on_each_member's_sign": {"agree": 4, "disagree": 0}, "on_each_pair's_order": {"agree": 6, "disagree": 0}, "mean_difference": -0.0525, "mean_absolute_difference_as_percent_of_the_mean_size": 4.0, "mean_absolute_difference_in_changes_between_members_as_percent_of_their_mean_size": 2.1}}}]}